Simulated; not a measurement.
{"material": "P-3m1 Ta₂C(0001) on F-43m InSb(111)A", "family": "metals on semiconductors and insulators", "design": {"substrate": "InSb", "film": "Ta2C", "fit": 1}, "method": "One abrupt interface between two stoichiometric slabs in vacuum, at 0 K, with the film strained to the substrate. Indices are on the axes of each space group's standard setting. Each crystal was relaxed beforehand in r²SCAN+rVV10 in VASP. The learned potential PET-MAD ranked its faces and endings, and with D3 chose the arrangement, and but for magnetic metals and some other magnets set the film's thinning and inner displacements and each slab's far face, which DFT holds as they are. r²SCAN+rVV10 in our DFT code (PAW, 480 eV, dipole correction) relaxed up to 6 Å on each side of the interface, and the same atoms of each slab alone, for up to three pairs of endings. The values are those of the pair with the highest work of separation less the cost of its two cuts, which is the potential's less what the bare slabs gain in DFT. Band edges are those of the unstrained bulk crystals in HSE06, plus any spin–orbit shift from r²SCAN in VASP, lined up by the atoms' potentials in each slab's middle, and followed to the interface along any field there.", "check_against_measurements": {"summary": "The barriers were compared with published measurements on 249 pairs, whatever face was measured and with a pair's two barriers related by its measured gap, and were 0.45 eV off for electrons and 0.53 for holes (root mean square), with the largest misses on wide gaps. Their differences between two substrates under one metal beat predicting none, though for electrons only narrowly without the gaps of over 5 eV, but those between two metals on one substrate didn't: they were 0.44 eV off against 0.38, though 70% of those measured at 0.2 eV or more had the right sign. The works were compared with those of 62 pairs, mostly from liquid drops on ceramics or glass and then raised by 28% (the median by which the solid metals' calculated surface energies exceed their liquids' measured surface tensions), and were 0.76 J/m² too high on average, most of all on nitrides, SiC and diamond, and their differences were worse than predicting none (1.04 against 0.54 J/m²). The dipole is unchecked. Where two metals' barriers were calculated to differ by 0.65 eV or more, the measured difference was typically a third of that, so a ranking of metals is the calculation's, and may not hold in real contacts. The 25 electron barriers that were calculated at 0.6 eV or less, with 1.5 eV or more for holes, were 0.5 eV too low on average. About a fifth of the library was added after this comparison: most of its magnets, ordered alloys and semimetals, every crystal of over 24 atoms, and those with Pr, Nd or a noble gas. Eleven electron barriers with those metals, seven of them Cr's, were then 0.77 eV off, or 0.43 without Cr on BN, which was 2.2 eV too low. Three more were stopped unfinished.", "properties": {"electron barrier": {"bar": "missed, with an error in a change of substrate of 0.63 eV, against a bar of 0.40 and 1.31 for predicting no change", "least_change_taken_as_resolved": "0.65 eV"}, "hole barrier": {"bar": "missed, with an error in a change of substrate of 0.80 eV, against a bar of 0.40 and 1.71 for predicting no change", "least_change_taken_as_resolved": "0.8 eV"}}, "failed": {"a barrier's change between two metals on one substrate": "an error of 0.44 eV, against a bar of 0.40 and 0.38 for predicting no change", "work of separation": "an error in a change of 1.04 J/m², against a bar of 0.45 and 0.54 for predicting no change"}}, "known_limit": "Against measurements of liquid metals on crystals with a gap, this method's works of separation did worse than predicting no change. They are those of ideal, clean faces, and can be many times the measured ones, above all on diamond, SiC and nitrides. Our DFT code often warns that a k-mesh, which is shifted off Γ, lacks the crystal's symmetry. For 107 bulk crystals with that warning, the HSE06 gaps were within 0.1 eV of VASP's. Its effect on the slabs is untested.", "warnings": ["Nothing tests how far the two crystals would react in time, or whether this interface could be grown. Other faces, endings or oxygen contents can give very different values."], "caution": "Some of these results are doubtful; see the notes after them.", "substrate": {"formula": "InSb", "space_group": "F-43m", "lattice_lengths_A": [6.528, 6.528, 6.528], "face": "(111)A", "cells_in_the_ending": 4, "outer_planes_before_relaxing": "In₃, Sb₄ at 0.9 Å", "on_the_relaxed_bare_face": "each element's outermost atom lies at a depth of 0.0 Å for In and 0.0 Å for Sb", "hse06_gap_eV": 0.09, "r2scan_rvv10_gap_without_spin_orbit_coupling_eV": 0.09, "spin_orbit_coupling_included": true, "bare_ionisation_energy_eV": 4.19, "bare_electron_affinity_eV": 4.11}, "film": {"formula": "Ta2C", "space_group": "P-3m1", "lattice_lengths_A": [3.103, 3.103, 4.935], "face": "(0001)", "cells_in_the_ending": 1, "outer_planes_before_relaxing": "Ta, C at 1.3 Å, Ta at 2.5 Å", "on_the_relaxed_bare_face": "each element's outermost atom lies at a depth of 0.0 Å for Ta and 1.2 Å for C", "note": "The lattice lengths are the unstrained crystal's, and the bare levels the strained film's.", "bare_work_function_eV": 5.06}, "fit": "9 cells of Ta₂C(0001) on 4 of InSb(111)A, with [2-1-10] along [10-1], in 73.8 Å² and 129 atoms; the film is strained by −0.8% and −0.8% in the plane and +0.7% along its normal", "values": {"electron_barrier_eV": 0.22, "hole_barrier_eV": -0.13, "work_of_separation_J_per_m2": 3.04, "shortest_distance_across_A": 2.77, "interface_dipole_eV": 0.73}, "standard_errors": {"electron_barrier_eV": 0.2, "hole_barrier_eV": 0.2, "interface_dipole_eV": 0.2}, "definitions": {"electron_barrier_eV": "The substrate's conduction edge less the Fermi level.", "hole_barrier_eV": "The Fermi level less the substrate's valence edge.", "work_of_separation_J_per_m2": "The energy to part the interface into two relaxed slabs, with the film still strained.", "shortest_distance_across_A": "The shortest distance between an atom of the substrate and one of the film.", "interface_dipole_eV": "How far joining raises the film's levels against the substrate's, from where a common vacuum level puts them.", "standard_errors": "Rough allowances for tied endings, a field in a slab, charge in r²SCAN's bands or a semimetal's gap on the k-mesh. They aren't statistical, and leave out the method's own error."}, "search": ["the learned potential PET-MAD, with D3's dispersion, relaxed 32 placings of 2 pairs of endings, and has a work of separation of 3.15 J/m² for this one", "InSb(111)A is made neutral by a partly filled outer plane, and ends, before relaxing and in 4 cells of its face, in In₃, Sb₄ at 0.9 Å", "Ta₂C ends, before relaxing and in one cell of its face, in Ta, C at 1.3 Å, Ta at 2.5 Å"], "other_endings": ["in the same DFT with InSb ending in Sb, In₄ at 2.8 Å, which ranks 0.33 J/m² behind: electron barrier −0.21 eV, hole barrier 0.29 eV, dipole +1.01 eV and work of separation 2.77 J/m², with a bare ionisation energy of 4.34 eV for InSb and Ta–Sb nearest across (its joined cell's furthest atom, of Sb, moved 3.83 Å; less sure, for charge in r²SCAN's own bands, a negative barrier, a rearranged joined cell, a rearranged bare slab and the start of a reaction or of mixing)"], "bonding": "shortest distance across 2.77 Å (Ta–Sb, the film's atom first); contacts within 1.17 times their covalent radii and 0.7 Å of both atoms' shortest: Ta–Sb 16.3 per nm² at 2.77–3.01 Å, Ta–In 12.2 per nm² at 2.99–3.06 Å", "structure": {"cell_A": [[9.231, 0.0, 0.0], [-4.616, 7.995, 0.0], [0.0, 0.0, 50.4]], "symbols": "In Sb Sb Sb Sb In In In In Sb Sb Sb Sb In In In In Sb Sb Sb Sb In In In In Sb Sb Sb Sb In In In In Sb Sb Sb Sb In In In In Sb Sb Sb Sb In In In Ta C Ta Ta C Ta Ta C Ta Ta C Ta Ta C Ta Ta C Ta Ta C Ta Ta C Ta Ta C Ta Ta C Ta Ta C Ta Ta C Ta Ta C Ta Ta C Ta Ta C Ta Ta C Ta Ta C Ta Ta C Ta Ta C Ta Ta C Ta Ta C Ta Ta C Ta Ta C Ta Ta C Ta Ta C Ta Ta C Ta Ta C Ta", "substrate_atoms": 48, "positions_from_the_learned_potential_A": [[9.19, 0.01, 6.98], [4.62, 7.98, 9.92], [-2.29, 3.99, 9.51], [0.0, 7.96, 9.51], [2.29, 4.0, 9.52], [2.42, 1.38, 10.58], [-0.0, 5.32, 10.56], [6.81, 1.38, 10.57], [4.62, 5.19, 10.57], [2.31, 1.33, 13.43], [0.0, 5.33, 13.43], [6.92, 1.33, 13.43], [4.62, 5.33, 13.43], [4.62, 2.66, 14.37], [2.31, 6.66, 14.37], [0.0, 2.66, 14.37], [-2.31, 6.66, 14.37], [4.62, 2.66, 17.2], [2.31, 6.66, 17.2], [0.0, 2.66, 17.2], [-2.31, 6.66, 17.2], [-2.31, 4.0, 18.14], [-4.62, 7.99, 18.14], [2.31, 4.0, 18.14], [0.0, 7.99, 18.14], [-2.31, 4.0, 20.97], [-4.62, 7.99, 20.97], [2.31, 4.0, 20.97], [0.0, 7.99, 20.97], [-0.0, 5.33, 21.91], [2.31, 1.33, 21.91], [4.62, 5.33, 21.91], [6.92, 1.33, 21.91], [0.03, 5.3, 24.75], [2.28, 1.4, 24.75], [4.63, 5.35, 24.66], [6.88, 1.33, 24.74], [2.35, 6.66, 25.71], [4.6, 2.74, 25.71], [-2.3, 6.68, 25.6], [-0.07, 2.65, 25.79], [-3.41, 6.07, 28.6], [6.24, 0.99, 28.69], [-0.23, 5.79, 28.7], [2.54, 0.98, 28.7], [-0.22, 2.6, 28.62], [2.77, 6.09, 28.47], [4.29, 3.43, 28.47], [5.92, 0.81, 43.42], [5.92, 2.59, 42.14], [7.46, 1.7, 40.88], [5.92, 0.81, 38.46], [5.92, 2.59, 37.19], [7.46, 1.7, 35.93], [5.91, 0.8, 33.5], [5.91, 2.58, 32.24], [7.49, 1.71, 31.06], [-0.24, 0.81, 43.42], [-0.23, 2.59, 42.14], [1.31, 1.7, 40.88], [-0.24, 0.81, 38.46], [-0.24, 2.59, 37.19], [1.3, 1.7, 35.93], [-0.24, 0.79, 33.52], [-0.24, 2.58, 32.35], [1.27, 1.72, 31.07], [2.84, 0.81, 43.42], [2.84, 2.59, 42.14], [4.38, 1.7, 40.88], [2.84, 0.81, 38.46], [2.84, 2.59, 37.19], [4.38, 1.7, 35.93], [2.84, 0.8, 33.5], [2.84, 2.58, 32.24], [4.38, 1.69, 30.96], [2.84, 6.14, 43.42], [2.84, 7.92, 42.14], [4.38, 7.03, 40.88], [2.84, 6.14, 38.46], [2.84, 7.92, 37.19], [4.38, 7.03, 35.93], [2.84, 6.13, 33.48], [2.83, 7.92, 32.24], [4.37, 7.04, 30.97], [-3.31, 6.14, 43.42], [-3.31, 7.92, 42.14], [-1.77, 7.03, 40.88], [-3.31, 6.14, 38.46], [-3.31, 7.92, 37.19], [-1.78, 7.03, 35.93], [-3.32, 6.13, 33.48], [-3.32, 7.91, 32.23], [-1.78, 7.02, 30.94], [-0.24, 6.14, 43.42], [-0.23, 7.92, 42.14], [1.31, 7.03, 40.88], [-0.24, 6.14, 38.46], [-0.24, 7.92, 37.19], [1.3, 7.03, 35.93], [-0.24, 6.14, 33.5], [-0.24, 7.91, 32.22], [1.3, 7.04, 30.95], [4.38, 3.48, 43.42], [4.38, 5.25, 42.14], [5.92, 4.37, 40.88], [4.38, 3.47, 38.46], [4.38, 5.25, 37.19], [5.92, 4.36, 35.93], [4.38, 3.48, 33.49], [4.37, 5.25, 32.18], [5.92, 4.35, 30.97], [-1.77, 3.48, 43.42], [-1.77, 5.25, 42.14], [-0.23, 4.37, 40.88], [-1.78, 3.47, 38.46], [-1.78, 5.25, 37.19], [-0.24, 4.36, 35.93], [-1.79, 3.48, 33.52], [-1.78, 5.25, 32.23], [-0.24, 4.33, 31.07], [1.3, 3.48, 43.42], [1.31, 5.25, 42.14], [2.84, 4.37, 40.88], [1.3, 3.47, 38.46], [1.3, 5.25, 37.19], [2.84, 4.36, 35.93], [1.31, 3.48, 33.53], [1.3, 5.25, 32.24], [2.82, 4.35, 30.97]], "relaxed_positions_A": [[9.19, 0.01, 6.98], [4.62, 7.98, 9.92], [-2.29, 3.99, 9.51], [0.0, 7.96, 9.51], [2.29, 4.0, 9.52], [2.42, 1.38, 10.58], [-0.0, 5.32, 10.56], [6.81, 1.38, 10.57], [4.62, 5.19, 10.57], [2.31, 1.33, 13.43], [0.0, 5.33, 13.43], [6.92, 1.33, 13.43], [4.62, 5.33, 13.43], [4.62, 2.66, 14.37], [2.31, 6.66, 14.37], [0.0, 2.66, 14.37], [-2.31, 6.66, 14.37], [4.62, 2.66, 17.2], [2.31, 6.66, 17.2], [0.0, 2.66, 17.2], [-2.31, 6.66, 17.2], [-2.31, 4.0, 18.14], [-4.62, 7.99, 18.14], [2.31, 4.0, 18.14], [0.0, 7.99, 18.14], [-2.31, 4.0, 20.97], [-4.62, 7.99, 20.97], [2.31, 4.0, 20.97], [0.0, 7.99, 20.97], [0.0, 5.33, 21.91], [2.31, 1.33, 21.91], [4.62, 5.33, 21.91], [6.92, 1.33, 21.91], [0.02, 5.3, 24.77], [2.26, 1.41, 24.77], [4.59, 5.33, 24.67], [6.88, 1.33, 24.74], [2.34, 6.66, 25.73], [4.61, 2.72, 25.75], [-2.34, 6.68, 25.55], [-0.09, 2.65, 25.83], [-3.33, 6.12, 28.62], [6.22, 0.96, 28.71], [-0.18, 5.8, 28.74], [2.57, 1.01, 28.73], [-0.23, 2.58, 28.63], [2.83, 6.1, 28.5], [4.35, 3.45, 28.5], [5.91, 0.81, 43.44], [5.91, 2.59, 42.16], [7.45, 1.7, 40.9], [5.91, 0.8, 38.48], [5.91, 2.58, 37.22], [7.45, 1.69, 35.95], [5.92, 0.79, 33.5], [5.91, 2.58, 32.24], [7.49, 1.72, 31.05], [-0.24, 0.81, 43.44], [-0.24, 2.59, 42.16], [1.3, 1.7, 40.9], [-0.24, 0.8, 38.48], [-0.24, 2.58, 37.22], [1.29, 1.69, 35.95], [-0.23, 0.78, 33.52], [-0.24, 2.58, 32.35], [1.26, 1.72, 31.06], [2.83, 0.81, 43.44], [2.84, 2.59, 42.16], [4.38, 1.7, 40.9], [2.83, 0.8, 38.48], [2.83, 2.58, 37.22], [4.37, 1.69, 35.95], [2.85, 0.79, 33.49], [2.84, 2.58, 32.25], [4.38, 1.7, 30.98], [2.83, 6.14, 43.44], [2.84, 7.92, 42.16], [4.38, 7.03, 40.9], [2.83, 6.13, 38.48], [2.83, 7.91, 37.22], [4.37, 7.02, 35.95], [2.86, 6.12, 33.48], [2.84, 7.91, 32.25], [4.37, 7.05, 30.97], [-3.32, 6.14, 43.44], [-3.32, 7.92, 42.16], [-1.78, 7.03, 40.9], [-3.32, 6.13, 38.48], [-3.32, 7.91, 37.22], [-1.78, 7.02, 35.95], [-3.31, 6.12, 33.48], [-3.32, 7.9, 32.24], [-1.79, 7.02, 30.96], [-0.24, 6.14, 43.44], [-0.24, 7.92, 42.16], [1.3, 7.03, 40.9], [-0.24, 6.13, 38.48], [-0.24, 7.91, 37.22], [1.29, 7.02, 35.95], [-0.23, 6.14, 33.49], [-0.24, 7.91, 32.22], [1.3, 7.02, 30.97], [4.37, 3.47, 43.44], [4.38, 5.25, 42.16], [5.91, 4.36, 40.9], [4.37, 3.47, 38.48], [4.37, 5.25, 37.22], [5.91, 4.36, 35.95], [4.39, 3.47, 33.48], [4.37, 5.24, 32.18], [5.92, 4.35, 30.96], [-1.78, 3.47, 43.44], [-1.78, 5.25, 42.16], [-0.24, 4.36, 40.9], [-1.78, 3.47, 38.48], [-1.78, 5.25, 37.22], [-0.24, 4.36, 35.95], [-1.79, 3.47, 33.53], [-1.78, 5.25, 32.25], [-0.24, 4.31, 31.07], [1.3, 3.47, 43.44], [1.3, 5.25, 42.16], [2.84, 4.36, 40.9], [1.29, 3.47, 38.48], [1.29, 5.25, 37.22], [2.83, 4.36, 35.95], [1.32, 3.47, 33.53], [1.3, 5.25, 32.25], [2.8, 4.34, 30.96]], "largest_force_eV_per_A": 0.066}, "notes_on_the_results": {"warnings": ["Alone, the slab of InSb carries a field, by which its bare levels were moved 0.19 eV.", "Alone, the slab of InSb has states deep in its gap, as a face that isn't fully reconstructed does. Its bare levels, the dipole and the work may therefore be far from a real surface's, and so may the line-up where the crystals hardly bond.", "r²SCAN inverts InSb's bands, at least with spin–orbit coupling, so its shifts are those of its p and s levels at Γ, which were told apart once beforehand. Its edges are less sure for that.", "The Fermi level has reached r²SCAN's own valence band, whose carriers hold it back, so the barriers are less sure. The edges are read just behind the relaxed atoms.", "A negative barrier's size isn't reliable, since the edges were corrected after the charge had settled, and the k-mesh misses the band's extremum. It means that there is little or no barrier, and that the other is about the gap.", "The joined cell has rearranged, moving an atom of Sb in InSb by 3.6 Å, and another search could end elsewhere."]}, "run_times": ["structure search with the learned potential PET-MAD and D3 (129 atoms): 207 s on 16 vCPUs (Intel Xeon).", "r²SCAN+rVV10 potentials and edges of a bulk crystal in our DFT code (2 atoms): 5 s on 16 vCPUs (AMD EPYC).", "HSE06 band edges of a bulk crystal in our DFT code (2 atoms): 6 s on 16 vCPUs (AMD EPYC).", "r²SCAN+rVV10 relaxation of a slab in our DFT code, 5 runs (48 to 129 atoms): 53 to 923 s each on 16 vCPUs (AMD EPYC, Intel Xeon).", "r²SCAN+rVV10 single point of a slab in our DFT code, 5 runs (48 to 129 atoms): 25 to 361 s each on 16 vCPUs (AMD EPYC)."]}